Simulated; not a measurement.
{"series": "Thermal ALD on HfN(100) with NH3 and then H2", "what_changes": "the metal's precursor", "about": "These values are gathered from the members' own records, and the series may have further members that aren't given here. A pair of members is compared in the methods that have both. The methods disagree on it if two put it in opposite orders, each by more than any stated margin, and it's otherwise too close to tell if one is within that margin. Signs are counted likewise. A percentage is null where the mean size is within the margin. Agreement between methods doesn't show that they're right.", "quantities": [{"quantity": "the lowest temperature at which the film grows, limited or not, in K", "methods_and_checks": ["Our own mean-field simulations of thermal ALD on one face of the film, every 25 °C from 50 to 650 °C, with rate constants from plane-wave DFT: rev-vdW-DF2's structures and vibrations, and each functional's single points. Doses are 10 Pa of the precursor for 2 s and 100 Pa of each co-reactant for 10 s. optB88-vdW is close kin to rev-vdW-DF2, and RPBE has no dispersion, which can give a molecule a false barrier to landing. The model has only the film's own surface and buries free carbon only where a quantity says so, so it can miss the decomposition that ends a real window. It assumes that by-products never return, so that an uphill cycle can run, that a dose of Si or B limits itself, and that just one layer of a compound film can react in a cycle, and mixes freely. It also assumes that H and a co-reactant's own species don't crowd the precursor's, though in DFT's layers they do. Many windows rest on that, so a note gives rev-vdW-DF2's value with shared crowding where it differs. Each cycle has its own list of steps, whose choice can change a carbon-bearing precursor's growth hundreds of times, and decide whether there is any. A full layer can jam, since a step's products need their whole size in it, which can give a false lack of growth. Growth can be very sensitive to those sizes: making one residue 7% smaller cut one cycle's a hundredfold, and giving fragments that differ only in H their own sizes, in place of one, moved some onsets by over 200 K, in several functionals alike. Growth counts as the film's where it's near its composition, the precursor doesn't go on depositing with its residues, and no one foreign solid stays favoured, with over one atom a nm² of its foreign elements on the face, through all the doses (in unlimited growth, the precursor's) of the last cycle, or of most of the last ones where they swing. One usually is after some dose, so a real film may be impure. Growth doesn't count as self-limited where a longer dose of the precursor, or of a co-reactant with Al or Zn, was found to raise the deposit steeply, to several layers. All four functionals put every checked deposition from a halide, a carbonyl or RuO4 too far uphill, by about half of its enthalpy's mean size, so a lack of growth, or etching, may be false even where they agree. This model missed our pass mark against published processes (70% of each outcome right, and temperatures within 50 K, better than guessing their median and 75% in order). So did an earlier version, whose cases guided its changes. It ran at its own doses, on flat faces, and is fitted to no case, but wasn't built blind to any. Growth counted, self-limited or not, at any temperature that the paper tried, unless one foreign solid stayed favoured. The figures are rev-vdW-DF2's. Its new cases are too few for a pass. Of 6 processes that grew the metal, it grew it in 3, but all of those are just old cases with one more dose. In 6 that grew an oxide or a nitride, it grew no metal, but nothing else either. For 7 precursors, its temperatures of decomposition were a mean 219 K from the published ones (42% of the absolute temperature; +162 K with its sign), or 120 K (23%; +40 K) if their carbon can become graphite, against 85 K for guessing their median. Many of the published ones are only upper bounds, and one is disputed. On the old cases, which are no test of the changes, it grew the metal in 19 of the 24 that did (RPBE in 4, and rev-vdW-DF2 in 2 if every adsorbate crowds every other), and wrongly in 3 of the 11 that didn't. It was off by 78 K (16%; +58 K) in 18 lowest reported temperatures of growth, against 47 K for guessing, and by 267 K (50%; +255 K) in 8 of decomposition, or 126 K (24%; +37 K) with graphite, against 86 K. Temperatures outside 50 to 650 °C count as those ends, and without graphite 9 of the 15 precursors didn't decompose below 650 °C. Most of the processes that grew the metal burn the ligands of Ru, Rh or Ir, and none confirms the model's growth from a chloride, or of a silicide or an aluminide. The model also missed our pass mark on published processes for Co, Cu, Ni, Pt, W and four nitrides, with no silicide or aluminide among them. They were listed beforehand, but the model was then changed after runs on closely related cycles, and a few weren't calculated. In rev-vdW-DF2 it grew the metal in 13 of 15 that did (7 if every adsorbate crowds every other, and 4 in RPBE), though two of those were only a Cu precursor's own decomposition. The count stayed at 13 until more of nitrogen's steps were added, which made it 14, but that came after these results had been seen, so the gain is no test. It grew the metal in just 2 of 12 more that had been set aside as poorer tests. It grew a conducting nitride in 2 of 10 that did, and only from 450 °C. Of 28 that gave an oxide, another nitride or nothing, it wrongly grew the conductor in 11 (4 with that crowding), and nothing in 14. With O₂ or O₃ as the only co-reactant, all 12 processes of Co, Cu, Ni and W really gave oxides, but it gave the metal in 7. It was off by a mean 122 K (23% of the absolute temperature; +89 K with its sign) in 11 lowest reported temperatures of growth, most of all on the nitrides, against 79 K for guessing their median. In 11 temperatures of decomposition, many only bounds and none on Cu or Ni, it was off by 264 K (51%; +264 K), or 135 K (26%; +84 K) with graphite, against 66 K. Those figures count as 650 °C the 2 that didn't grow below that, and the 7 that didn't decompose (1 with graphite)."], "members": [{"member": "Hf(CH3)2Cp2", "note": "None up to 923 K in RPBE. With shared crowding, none. The cycles already deposit from 798 K in rev-vdW-DF2 (solid C), 848 K in r²SCAN+rVV10 (solid C) and 773 K in optB88-vdW (solid C), and only the favouring of that solid keeps this from counting. How much of it would form wasn't calculated. On a nitride the model has only some of the states through which a real cycle may run, and the metal has to lose its halogens and organic ligands before it joins the film. That can decide the outcome, so a lack of growth may be false. Any metal from the precursor by itself grows at this compound face's rates, though it would soon cover the face, so such growth may be false. The precursor's carbon has no sink in the model's main runs, so any that stays shuts the face, and limits the growth by assumption. A lack of deposition by the precursor alone, or a window's upper end, is therefore no sign that it's stable. In the other limit, if its carbon can also become graphite with no barrier, which may be too easy, the precursor alone first goes on depositing at 550 °C in rev-vdW-DF2. Only bare C atoms and chains become graphite, so any other fragments can jam the face, and delay that by over 100 K.", "rev-vdW-DF2": 873.0, "r²SCAN+rVV10": 923.0, "optB88-vdW": 873.0}, {"member": "Hf(CH3O)(MeCp)2(CH3)", "note": "None up to 923 K in rev-vdW-DF2, r²SCAN+rVV10, optB88-vdW and RPBE. On a nitride the model has only some of the states through which a real cycle may run, and the metal has to lose its halogens and organic ligands before it joins the film. That can decide the outcome, so a lack of growth may be false. In rev-vdW-DF2 a deposit of another composition grows at 325 to 650 °C, which doesn't count as the film. At 325 °C the solids gain 1.3 N for each Hf. Any metal from the precursor by itself grows at this compound face's rates, though it would soon cover the face, so such growth may be false. As the precursor lands, a ligand already lets go of much of its hold on the metal, so its binding includes that, and its first barriers aren't those of the whole molecule. Whether a search finds such a form is partly chance, and can make similar precursors' binding differ by over 2 eV. The precursor's carbon has no sink in the model's main runs, so any that stays shuts the face, and limits the growth by assumption. A lack of deposition by the precursor alone, or a window's upper end, is therefore no sign that it's stable. In the other limit, if its carbon can also become graphite with no barrier, which may be too easy, the precursor alone first goes on depositing at 325 °C in rev-vdW-DF2. Only bare C atoms and chains become graphite, so any other fragments can jam the face, and delay that by over 100 K."}, {"member": "Hf(N(CH3)2)3Cp", "note": "None up to 923 K in RPBE. With shared crowding, none. On a nitride the model has only some of the states through which a real cycle may run, and the metal has to lose its halogens and organic ligands before it joins the film. That can decide the outcome, so a lack of growth may be false. In rev-vdW-DF2 a deposit of another composition grows at 450 to 500 °C, which doesn't count as the film. At 450 °C the solids gain 1.3 N for each Hf. What the precursor deposits by itself may be the film, or a solid that would soon cover the face, though it grows at this face's rates. The precursor's carbon has no sink in the model's main runs, so any that stays shuts the face, and limits the growth by assumption. A lack of deposition by the precursor alone, or a window's upper end, is therefore no sign that it's stable. In the other limit, if its carbon can also become graphite with no barrier, which may be too easy, the precursor alone first goes on depositing at 500 °C in rev-vdW-DF2. Only bare C atoms and chains become graphite, so any other fragments can jam the face, and delay that by over 100 K. Near or below the simulated amounts of NH2*, DFT's layers rebuild the face or react, so their saturation is unsure, and a real face may go on reacting.", "rev-vdW-DF2": 798.0, "r²SCAN+rVV10": 848.0, "optB88-vdW": 773.0}, {"member": "Hf(N(CH3)2)4", "note": "None up to 923 K in rev-vdW-DF2, r²SCAN+rVV10, optB88-vdW and RPBE. On a nitride the model has only some of the states through which a real cycle may run, and the metal has to lose its halogens and organic ligands before it joins the film. That can decide the outcome, so a lack of growth may be false. In rev-vdW-DF2 a deposit of another composition grows at 225 to 650 °C, which doesn't count as the film. At 225 °C the solids gain 1.3 N for each Hf. What the precursor deposits by itself may be the film, or a solid that would soon cover the face, though it grows at this face's rates. The precursor's carbon has no sink in the model's main runs, so any that stays shuts the face, and limits the growth by assumption. A lack of deposition by the precursor alone, or a window's upper end, is therefore no sign that it's stable. In the other limit, if its carbon can also become graphite with no barrier, which may be too easy, the precursor alone first goes on depositing at 350 °C in rev-vdW-DF2. Only bare C atoms and chains become graphite, so any other fragments can jam the face, and delay that by over 100 K."}, {"member": "HfBr4", "note": "With shared crowding, 923 K. On a nitride the model has only some of the states through which a real cycle may run, and the metal has to lose its halogens and organic ligands before it joins the film. That can decide the outcome, so a lack of growth may be false. In rev-vdW-DF2 a deposit of another composition grows at 450 to 475 °C, which doesn't count as the film. At 450 °C the solids gain 1.3 N for each Hf. ", "rev-vdW-DF2": 898.0, "r²SCAN+rVV10": 848.0, "optB88-vdW": 773.0, "RPBE": 823.0}, {"member": "HfCl4", "note": "With shared crowding, 923 K. On a nitride the model has only some of the states through which a real cycle may run, and the metal has to lose its halogens and organic ligands before it joins the film. That can decide the outcome, so a lack of growth may be false. In rev-vdW-DF2 a deposit of another composition grows at 475 to 500 °C, which doesn't count as the film. At 475 °C the solids gain 1.2 N for each Hf.", "rev-vdW-DF2": 848.0, "r²SCAN+rVV10": 848.0, "optB88-vdW": 773.0, "RPBE": 873.0}, {"member": "HfCp2Cl2", "note": "None up to 923 K in RPBE. With shared crowding, 873 K. The cycles already deposit from 773 K in optB88-vdW (solid C), and only the favouring of that solid keeps this from counting. How much of it would form wasn't calculated. On a nitride the model has only some of the states through which a real cycle may run, and the metal has to lose its halogens and organic ligands before it joins the film. That can decide the outcome, so a lack of growth may be false. In rev-vdW-DF2 a deposit of another composition grows at 450 to 500 °C, which doesn't count as the film. At 450 °C the solids gain 1.3 N for each Hf. Any metal from the precursor by itself grows at this compound face's rates, though it would soon cover the face, so such growth may be false. The precursor's carbon has no sink in the model's main runs, so any that stays shuts the face, and limits the growth by assumption. A lack of deposition by the precursor alone, or a window's upper end, is therefore no sign that it's stable. In the other limit, if its carbon can also become graphite with no barrier, which may be too easy, the precursor alone first goes on depositing at 525 °C in rev-vdW-DF2. Only bare C atoms and chains become graphite, so any other fragments can jam the face, and delay that by over 100 K.", "rev-vdW-DF2": 798.0, "r²SCAN+rVV10": 848.0, "optB88-vdW": 798.0}, {"member": "HfCpCl3", "note": "With shared crowding, none. The cycles already deposit from 848 K in r²SCAN+rVV10 (solid C), and only the favouring of that solid keeps this from counting. How much of it would form wasn't calculated. On a nitride the model has only some of the states through which a real cycle may run, and the metal has to lose its halogens and organic ligands before it joins the film. That can decide the outcome, so a lack of growth may be false. In rev-vdW-DF2 a deposit of another composition grows at 475 to 500 °C, which doesn't count as the film. At 475 °C the solids gain 1.2 N for each Hf. Any metal from the precursor by itself grows at this compound face's rates, though it would soon cover the face, so such growth may be false. The precursor's carbon has no sink in the model's main runs, so any that stays shuts the face, and limits the growth by assumption. A lack of deposition by the precursor alone, or a window's upper end, is therefore no sign that it's stable. In the other limit, if its carbon can also become graphite with no barrier, which may be too easy, the precursor alone first goes on depositing at 575 °C in rev-vdW-DF2. Only bare C atoms and chains become graphite, so any other fragments can jam the face, and delay that by over 100 K.", "rev-vdW-DF2": 798.0, "r²SCAN+rVV10": 873.0, "optB88-vdW": 773.0, "RPBE": 723.0}, {"member": "HfF4", "note": "None up to 923 K in rev-vdW-DF2, r²SCAN+rVV10, optB88-vdW and RPBE. With shared crowding, 873 K. On a nitride the model has only some of the states through which a real cycle may run, and the metal has to lose its halogens and organic ligands before it joins the film. That can decide the outcome, so a lack of growth may be false. In rev-vdW-DF2 HfF4's dose is over 10,000 times its vapour pressure at 50 to 225 °C, so it would probably just condense there. The model doesn't let it, so any growth there may be false."}, {"member": "HfI4", "note": "With shared crowding, 923 K. On a nitride the model has only some of the states through which a real cycle may run, and the metal has to lose its halogens and organic ligands before it joins the film. That can decide the outcome, so a lack of growth may be false.", "rev-vdW-DF2": 848.0, "r²SCAN+rVV10": 898.0, "optB88-vdW": 898.0, "RPBE": 723.0}], "agreement": {"margin": 25.0, "all methods but RPBE": {"on_each_member's_sign": {"agree": 7, "disagree": 0}, "on_each_pair's_order": {"agree": 5, "disagree": 1, "too_close_to_tell": 15}}, "all methods": {"on_each_member's_sign": {"agree": 7, "disagree": 0}, "on_each_pair's_order": {"agree": 5, "disagree": 3, "too_close_to_tell": 13}}, "r²SCAN+rVV10 against rev-vdW-DF2": {"on_each_member's_sign": {"agree": 7, "disagree": 0}, "on_each_pair's_order": {"agree": 5, "disagree": 1, "too_close_to_tell": 15}, "mean_difference": 32.1, "mean_absolute_difference_as_percent_of_the_mean_size": 5.5, "mean_absolute_difference_in_changes_between_members_as_percent_of_their_mean_size": 95.0}, "optB88-vdW against rev-vdW-DF2": {"on_each_member's_sign": {"agree": 7, "disagree": 0}, "on_each_pair's_order": {"agree": 6, "disagree": 1, "too_close_to_tell": 14}, "mean_difference": -28.6, "mean_absolute_difference_as_percent_of_the_mean_size": 5.1, "mean_absolute_difference_in_changes_between_members_as_percent_of_their_mean_size": 140.0}, "RPBE against rev-vdW-DF2": {"on_each_member's_sign": {"agree": 4, "disagree": 0}, "on_each_pair's_order": {"agree": 3, "disagree": 1, "too_close_to_tell": 2}, "mean_difference": -62.5, "mean_absolute_difference_as_percent_of_the_mean_size": 8.8, "mean_absolute_difference_in_changes_between_members_as_percent_of_their_mean_size": 150.0}}}, {"quantity": "the lowest temperature at which the precursor by itself goes on depositing its metal, or a carbide, nitride, oxide or phosphide of it, in K", "methods_and_checks": ["Our own mean-field simulations of thermal ALD on one face of the film, every 25 °C from 50 to 650 °C, with rate constants from plane-wave DFT: rev-vdW-DF2's structures and vibrations, and each functional's single points. Doses are 10 Pa of the precursor for 2 s and 100 Pa of each co-reactant for 10 s. optB88-vdW is close kin to rev-vdW-DF2, and RPBE has no dispersion, which can give a molecule a false barrier to landing. The model has only the film's own surface and buries free carbon only where a quantity says so, so it can miss the decomposition that ends a real window. It assumes that by-products never return, so that an uphill cycle can run, that a dose of Si or B limits itself, and that just one layer of a compound film can react in a cycle, and mixes freely. It also assumes that H and a co-reactant's own species don't crowd the precursor's, though in DFT's layers they do. Many windows rest on that, so a note gives rev-vdW-DF2's value with shared crowding where it differs. Each cycle has its own list of steps, whose choice can change a carbon-bearing precursor's growth hundreds of times, and decide whether there is any. A full layer can jam, since a step's products need their whole size in it, which can give a false lack of growth. Growth can be very sensitive to those sizes: making one residue 7% smaller cut one cycle's a hundredfold, and giving fragments that differ only in H their own sizes, in place of one, moved some onsets by over 200 K, in several functionals alike. Growth counts as the film's where it's near its composition, the precursor doesn't go on depositing with its residues, and no one foreign solid stays favoured, with over one atom a nm² of its foreign elements on the face, through all the doses (in unlimited growth, the precursor's) of the last cycle, or of most of the last ones where they swing. One usually is after some dose, so a real film may be impure. Growth doesn't count as self-limited where a longer dose of the precursor, or of a co-reactant with Al or Zn, was found to raise the deposit steeply, to several layers. All four functionals put every checked deposition from a halide, a carbonyl or RuO4 too far uphill, by about half of its enthalpy's mean size, so a lack of growth, or etching, may be false even where they agree. This model missed our pass mark against published processes (70% of each outcome right, and temperatures within 50 K, better than guessing their median and 75% in order). So did an earlier version, whose cases guided its changes. It ran at its own doses, on flat faces, and is fitted to no case, but wasn't built blind to any. Growth counted, self-limited or not, at any temperature that the paper tried, unless one foreign solid stayed favoured. The figures are rev-vdW-DF2's. Its new cases are too few for a pass. Of 6 processes that grew the metal, it grew it in 3, but all of those are just old cases with one more dose. In 6 that grew an oxide or a nitride, it grew no metal, but nothing else either. For 7 precursors, its temperatures of decomposition were a mean 219 K from the published ones (42% of the absolute temperature; +162 K with its sign), or 120 K (23%; +40 K) if their carbon can become graphite, against 85 K for guessing their median. Many of the published ones are only upper bounds, and one is disputed. On the old cases, which are no test of the changes, it grew the metal in 19 of the 24 that did (RPBE in 4, and rev-vdW-DF2 in 2 if every adsorbate crowds every other), and wrongly in 3 of the 11 that didn't. It was off by 78 K (16%; +58 K) in 18 lowest reported temperatures of growth, against 47 K for guessing, and by 267 K (50%; +255 K) in 8 of decomposition, or 126 K (24%; +37 K) with graphite, against 86 K. Temperatures outside 50 to 650 °C count as those ends, and without graphite 9 of the 15 precursors didn't decompose below 650 °C. Most of the processes that grew the metal burn the ligands of Ru, Rh or Ir, and none confirms the model's growth from a chloride, or of a silicide or an aluminide. The model also missed our pass mark on published processes for Co, Cu, Ni, Pt, W and four nitrides, with no silicide or aluminide among them. They were listed beforehand, but the model was then changed after runs on closely related cycles, and a few weren't calculated. In rev-vdW-DF2 it grew the metal in 13 of 15 that did (7 if every adsorbate crowds every other, and 4 in RPBE), though two of those were only a Cu precursor's own decomposition. The count stayed at 13 until more of nitrogen's steps were added, which made it 14, but that came after these results had been seen, so the gain is no test. It grew the metal in just 2 of 12 more that had been set aside as poorer tests. It grew a conducting nitride in 2 of 10 that did, and only from 450 °C. Of 28 that gave an oxide, another nitride or nothing, it wrongly grew the conductor in 11 (4 with that crowding), and nothing in 14. With O₂ or O₃ as the only co-reactant, all 12 processes of Co, Cu, Ni and W really gave oxides, but it gave the metal in 7. It was off by a mean 122 K (23% of the absolute temperature; +89 K with its sign) in 11 lowest reported temperatures of growth, most of all on the nitrides, against 79 K for guessing their median. In 11 temperatures of decomposition, many only bounds and none on Cu or Ni, it was off by 264 K (51%; +264 K), or 135 K (26%; +84 K) with graphite, against 66 K. Those figures count as 650 °C the 2 that didn't grow below that, and the 7 that didn't decompose (1 with graphite)."], "members": [{"member": "Hf(CH3)2Cp2", "note": "No temperature can be given in r²SCAN+rVV10 and RPBE. With shared crowding, 848 K. On a nitride the model has only some of the states through which a real cycle may run, and the metal has to lose its halogens and organic ligands before it joins the film. That can decide the outcome, so a lack of growth may be false. Any metal from the precursor by itself grows at this compound face's rates, though it would soon cover the face, so such growth may be false. The precursor's carbon has no sink in the model's main runs, so any that stays shuts the face, and limits the growth by assumption. A lack of deposition by the precursor alone, or a window's upper end, is therefore no sign that it's stable. In the other limit, if its carbon can also become graphite with no barrier, which may be too easy, the precursor alone first goes on depositing at 550 °C in rev-vdW-DF2. Only bare C atoms and chains become graphite, so any other fragments can jam the face, and delay that by over 100 K.", "rev-vdW-DF2": 873.0, "optB88-vdW": 898.0}, {"member": "Hf(CH3O)(MeCp)2(CH3)", "note": "No temperature can be given in RPBE. With shared crowding, 623 K. On a nitride the model has only some of the states through which a real cycle may run, and the metal has to lose its halogens and organic ligands before it joins the film. That can decide the outcome, so a lack of growth may be false. Any metal from the precursor by itself grows at this compound face's rates, though it would soon cover the face, so such growth may be false. As the precursor lands, a ligand already lets go of much of its hold on the metal, so its binding includes that, and its first barriers aren't those of the whole molecule. Whether a search finds such a form is partly chance, and can make similar precursors' binding differ by over 2 eV. The precursor's carbon has no sink in the model's main runs, so any that stays shuts the face, and limits the growth by assumption. A lack of deposition by the precursor alone, or a window's upper end, is therefore no sign that it's stable. In the other limit, if its carbon can also become graphite with no barrier, which may be too easy, the precursor alone first goes on depositing at 325 °C in rev-vdW-DF2. Only bare C atoms and chains become graphite, so any other fragments can jam the face, and delay that by over 100 K.", "rev-vdW-DF2": 598.0, "r²SCAN+rVV10": 648.0, "optB88-vdW": 598.0}, {"member": "Hf(N(CH3)2)3Cp", "note": "No temperature can be given in RPBE. With shared crowding, 773 K. On a nitride the model has only some of the states through which a real cycle may run, and the metal has to lose its halogens and organic ligands before it joins the film. That can decide the outcome, so a lack of growth may be false. What the precursor deposits by itself may be the film, or a solid that would soon cover the face, though it grows at this face's rates. The precursor's carbon has no sink in the model's main runs, so any that stays shuts the face, and limits the growth by assumption. A lack of deposition by the precursor alone, or a window's upper end, is therefore no sign that it's stable. In the other limit, if its carbon can also become graphite with no barrier, which may be too easy, the precursor alone first goes on depositing at 500 °C in rev-vdW-DF2. Only bare C atoms and chains become graphite, so any other fragments can jam the face, and delay that by over 100 K. Near or below the simulated amounts of NH2*, DFT's layers rebuild the face or react, so their saturation is unsure, and a real face may go on reacting.", "rev-vdW-DF2": 823.0, "r²SCAN+rVV10": 848.0, "optB88-vdW": 798.0}, {"member": "Hf(N(CH3)2)4", "note": "No temperature can be given in RPBE. On a nitride the model has only some of the states through which a real cycle may run, and the metal has to lose its halogens and organic ligands before it joins the film. That can decide the outcome, so a lack of growth may be false. What the precursor deposits by itself may be the film, or a solid that would soon cover the face, though it grows at this face's rates. The precursor's carbon has no sink in the model's main runs, so any that stays shuts the face, and limits the growth by assumption. A lack of deposition by the precursor alone, or a window's upper end, is therefore no sign that it's stable. In the other limit, if its carbon can also become graphite with no barrier, which may be too easy, the precursor alone first goes on depositing at 350 °C in rev-vdW-DF2. Only bare C atoms and chains become graphite, so any other fragments can jam the face, and delay that by over 100 K.", "rev-vdW-DF2": 623.0, "r²SCAN+rVV10": 648.0, "optB88-vdW": 598.0}, {"member": "HfBr4", "note": "None up to 923 K in rev-vdW-DF2, r²SCAN+rVV10, optB88-vdW and RPBE. On a nitride the model has only some of the states through which a real cycle may run, and the metal has to lose its halogens and organic ligands before it joins the film. That can decide the outcome, so a lack of growth may be false."}, {"member": "HfCl4", "note": "None up to 923 K in rev-vdW-DF2, r²SCAN+rVV10, optB88-vdW and RPBE. On a nitride the model has only some of the states through which a real cycle may run, and the metal has to lose its halogens and organic ligands before it joins the film. That can decide the outcome, so a lack of growth may be false."}, {"member": "HfCp2Cl2", "note": "No temperature can be given in r²SCAN+rVV10 and RPBE. With shared crowding, 848 K. On a nitride the model has only some of the states through which a real cycle may run, and the metal has to lose its halogens and organic ligands before it joins the film. That can decide the outcome, so a lack of growth may be false. Any metal from the precursor by itself grows at this compound face's rates, though it would soon cover the face, so such growth may be false. The precursor's carbon has no sink in the model's main runs, so any that stays shuts the face, and limits the growth by assumption. A lack of deposition by the precursor alone, or a window's upper end, is therefore no sign that it's stable. In the other limit, if its carbon can also become graphite with no barrier, which may be too easy, the precursor alone first goes on depositing at 525 °C in rev-vdW-DF2. Only bare C atoms and chains become graphite, so any other fragments can jam the face, and delay that by over 100 K.", "rev-vdW-DF2": 873.0, "optB88-vdW": 923.0}, {"member": "HfCpCl3", "note": "On a nitride the model has only some of the states through which a real cycle may run, and the metal has to lose its halogens and organic ligands before it joins the film. That can decide the outcome, so a lack of growth may be false. Any metal from the precursor by itself grows at this compound face's rates, though it would soon cover the face, so such growth may be false. The precursor's carbon has no sink in the model's main runs, so any that stays shuts the face, and limits the growth by assumption. A lack of deposition by the precursor alone, or a window's upper end, is therefore no sign that it's stable. In the other limit, if its carbon can also become graphite with no barrier, which may be too easy, the precursor alone first goes on depositing at 575 °C in rev-vdW-DF2. Only bare C atoms and chains become graphite, so any other fragments can jam the face, and delay that by over 100 K.", "rev-vdW-DF2": 873.0, "r²SCAN+rVV10": 923.0, "optB88-vdW": 848.0, "RPBE": 848.0}, {"member": "HfF4", "note": "None up to 923 K in rev-vdW-DF2, r²SCAN+rVV10, optB88-vdW and RPBE. On a nitride the model has only some of the states through which a real cycle may run, and the metal has to lose its halogens and organic ligands before it joins the film. That can decide the outcome, so a lack of growth may be false. In rev-vdW-DF2 HfF4's dose is over 10,000 times its vapour pressure at 50 to 225 °C, so it would probably just condense there. The model doesn't let it, so any growth there may be false."}, {"member": "HfI4", "note": "None up to 923 K in rev-vdW-DF2, r²SCAN+rVV10, optB88-vdW and RPBE. On a nitride the model has only some of the states through which a real cycle may run, and the metal has to lose its halogens and organic ligands before it joins the film. That can decide the outcome, so a lack of growth may be false."}], "agreement": {"margin": 25.0, "all methods but RPBE": {"on_each_member's_sign": {"agree": 6, "disagree": 0}, "on_each_pair's_order": {"agree": 11, "disagree": 0, "too_close_to_tell": 4}}, "all methods": {"on_each_member's_sign": {"agree": 6, "disagree": 0}, "on_each_pair's_order": {"agree": 11, "disagree": 0, "too_close_to_tell": 4}}, "optB88-vdW against rev-vdW-DF2": {"on_each_member's_sign": {"agree": 6, "disagree": 0}, "on_each_pair's_order": {"agree": 11, "disagree": 0, "too_close_to_tell": 4}, "mean_difference": 0.0, "mean_absolute_difference_as_percent_of_the_mean_size": 3.2, "mean_absolute_difference_in_changes_between_members_as_percent_of_their_mean_size": 25.3}, "r²SCAN+rVV10 against rev-vdW-DF2": {"on_each_member's_sign": {"agree": 4, "disagree": 0}, "on_each_pair's_order": {"agree": 5, "disagree": 0, "too_close_to_tell": 1}, "mean_difference": 37.5, "mean_absolute_difference_as_percent_of_the_mean_size": 5.1, "mean_absolute_difference_in_changes_between_members_as_percent_of_their_mean_size": 9.8}}}, {"quantity": "the lowest temperature at which one dose of the precursor by itself leaves a C atom a nm² in broken ligands, in K", "methods_and_checks": ["Our own mean-field simulations of thermal ALD on one face of the film, every 25 °C from 50 to 650 °C, with rate constants from plane-wave DFT: rev-vdW-DF2's structures and vibrations, and each functional's single points. Doses are 10 Pa of the precursor for 2 s and 100 Pa of each co-reactant for 10 s. optB88-vdW is close kin to rev-vdW-DF2, and RPBE has no dispersion, which can give a molecule a false barrier to landing. The model has only the film's own surface and buries free carbon only where a quantity says so, so it can miss the decomposition that ends a real window. It assumes that by-products never return, so that an uphill cycle can run, that a dose of Si or B limits itself, and that just one layer of a compound film can react in a cycle, and mixes freely. It also assumes that H and a co-reactant's own species don't crowd the precursor's, though in DFT's layers they do. Many windows rest on that, so a note gives rev-vdW-DF2's value with shared crowding where it differs. Each cycle has its own list of steps, whose choice can change a carbon-bearing precursor's growth hundreds of times, and decide whether there is any. A full layer can jam, since a step's products need their whole size in it, which can give a false lack of growth. Growth can be very sensitive to those sizes: making one residue 7% smaller cut one cycle's a hundredfold, and giving fragments that differ only in H their own sizes, in place of one, moved some onsets by over 200 K, in several functionals alike. Growth counts as the film's where it's near its composition, the precursor doesn't go on depositing with its residues, and no one foreign solid stays favoured, with over one atom a nm² of its foreign elements on the face, through all the doses (in unlimited growth, the precursor's) of the last cycle, or of most of the last ones where they swing. One usually is after some dose, so a real film may be impure. Growth doesn't count as self-limited where a longer dose of the precursor, or of a co-reactant with Al or Zn, was found to raise the deposit steeply, to several layers. All four functionals put every checked deposition from a halide, a carbonyl or RuO4 too far uphill, by about half of its enthalpy's mean size, so a lack of growth, or etching, may be false even where they agree. This model missed our pass mark against published processes (70% of each outcome right, and temperatures within 50 K, better than guessing their median and 75% in order). So did an earlier version, whose cases guided its changes. It ran at its own doses, on flat faces, and is fitted to no case, but wasn't built blind to any. Growth counted, self-limited or not, at any temperature that the paper tried, unless one foreign solid stayed favoured. The figures are rev-vdW-DF2's. Its new cases are too few for a pass. Of 6 processes that grew the metal, it grew it in 3, but all of those are just old cases with one more dose. In 6 that grew an oxide or a nitride, it grew no metal, but nothing else either. For 7 precursors, its temperatures of decomposition were a mean 219 K from the published ones (42% of the absolute temperature; +162 K with its sign), or 120 K (23%; +40 K) if their carbon can become graphite, against 85 K for guessing their median. Many of the published ones are only upper bounds, and one is disputed. On the old cases, which are no test of the changes, it grew the metal in 19 of the 24 that did (RPBE in 4, and rev-vdW-DF2 in 2 if every adsorbate crowds every other), and wrongly in 3 of the 11 that didn't. It was off by 78 K (16%; +58 K) in 18 lowest reported temperatures of growth, against 47 K for guessing, and by 267 K (50%; +255 K) in 8 of decomposition, or 126 K (24%; +37 K) with graphite, against 86 K. Temperatures outside 50 to 650 °C count as those ends, and without graphite 9 of the 15 precursors didn't decompose below 650 °C. Most of the processes that grew the metal burn the ligands of Ru, Rh or Ir, and none confirms the model's growth from a chloride, or of a silicide or an aluminide. The model also missed our pass mark on published processes for Co, Cu, Ni, Pt, W and four nitrides, with no silicide or aluminide among them. They were listed beforehand, but the model was then changed after runs on closely related cycles, and a few weren't calculated. In rev-vdW-DF2 it grew the metal in 13 of 15 that did (7 if every adsorbate crowds every other, and 4 in RPBE), though two of those were only a Cu precursor's own decomposition. The count stayed at 13 until more of nitrogen's steps were added, which made it 14, but that came after these results had been seen, so the gain is no test. It grew the metal in just 2 of 12 more that had been set aside as poorer tests. It grew a conducting nitride in 2 of 10 that did, and only from 450 °C. Of 28 that gave an oxide, another nitride or nothing, it wrongly grew the conductor in 11 (4 with that crowding), and nothing in 14. With O₂ or O₃ as the only co-reactant, all 12 processes of Co, Cu, Ni and W really gave oxides, but it gave the metal in 7. It was off by a mean 122 K (23% of the absolute temperature; +89 K with its sign) in 11 lowest reported temperatures of growth, most of all on the nitrides, against 79 K for guessing their median. In 11 temperatures of decomposition, many only bounds and none on Cu or Ni, it was off by 264 K (51%; +264 K), or 135 K (26%; +84 K) with graphite, against 66 K. Those figures count as 650 °C the 2 that didn't grow below that, and the 7 that didn't decompose (1 with graphite)."], "members": [{"member": "Hf(CH3)2Cp2", "note": "None up to 923 K in RPBE. Perhaps lower in rev-vdW-DF2, r²SCAN+rVV10 and optB88-vdW. On a nitride the model has only some of the states through which a real cycle may run, and the metal has to lose its halogens and organic ligands before it joins the film. That can decide the outcome, so a lack of growth may be false. Any metal from the precursor by itself grows at this compound face's rates, though it would soon cover the face, so such growth may be false. The precursor's carbon has no sink in the model's main runs, so any that stays shuts the face, and limits the growth by assumption. A lack of deposition by the precursor alone, or a window's upper end, is therefore no sign that it's stable. In the other limit, if its carbon can also become graphite with no barrier, which may be too easy, the precursor alone first goes on depositing at 550 °C in rev-vdW-DF2. Only bare C atoms and chains become graphite, so any other fragments can jam the face, and delay that by over 100 K.", "rev-vdW-DF2": 323.0, "r²SCAN+rVV10": 323.0, "optB88-vdW": 323.0}, {"member": "Hf(CH3O)(MeCp)2(CH3)", "note": "None up to 923 K in RPBE. With shared crowding, 398 K. On a nitride the model has only some of the states through which a real cycle may run, and the metal has to lose its halogens and organic ligands before it joins the film. That can decide the outcome, so a lack of growth may be false. Any metal from the precursor by itself grows at this compound face's rates, though it would soon cover the face, so such growth may be false. As the precursor lands, a ligand already lets go of much of its hold on the metal, so its binding includes that, and its first barriers aren't those of the whole molecule. Whether a search finds such a form is partly chance, and can make similar precursors' binding differ by over 2 eV. The precursor's carbon has no sink in the model's main runs, so any that stays shuts the face, and limits the growth by assumption. A lack of deposition by the precursor alone, or a window's upper end, is therefore no sign that it's stable. In the other limit, if its carbon can also become graphite with no barrier, which may be too easy, the precursor alone first goes on depositing at 325 °C in rev-vdW-DF2. Only bare C atoms and chains become graphite, so any other fragments can jam the face, and delay that by over 100 K.", "rev-vdW-DF2": 373.0, "r²SCAN+rVV10": 348.0, "optB88-vdW": 348.0}, {"member": "Hf(N(CH3)2)3Cp", "note": "None up to 923 K in RPBE. Perhaps lower in rev-vdW-DF2, r²SCAN+rVV10 and optB88-vdW. With shared crowding, 548 K. On a nitride the model has only some of the states through which a real cycle may run, and the metal has to lose its halogens and organic ligands before it joins the film. That can decide the outcome, so a lack of growth may be false. What the precursor deposits by itself may be the film, or a solid that would soon cover the face, though it grows at this face's rates. The precursor's carbon has no sink in the model's main runs, so any that stays shuts the face, and limits the growth by assumption. A lack of deposition by the precursor alone, or a window's upper end, is therefore no sign that it's stable. In the other limit, if its carbon can also become graphite with no barrier, which may be too easy, the precursor alone first goes on depositing at 500 °C in rev-vdW-DF2. Only bare C atoms and chains become graphite, so any other fragments can jam the face, and delay that by over 100 K. Near or below the simulated amounts of NH2*, DFT's layers rebuild the face or react, so their saturation is unsure, and a real face may go on reacting.", "rev-vdW-DF2": 323.0, "r²SCAN+rVV10": 323.0, "optB88-vdW": 323.0}, {"member": "Hf(N(CH3)2)4", "note": "None up to 923 K in RPBE. Perhaps lower in rev-vdW-DF2, r²SCAN+rVV10 and optB88-vdW. On a nitride the model has only some of the states through which a real cycle may run, and the metal has to lose its halogens and organic ligands before it joins the film. That can decide the outcome, so a lack of growth may be false. What the precursor deposits by itself may be the film, or a solid that would soon cover the face, though it grows at this face's rates. The precursor's carbon has no sink in the model's main runs, so any that stays shuts the face, and limits the growth by assumption. A lack of deposition by the precursor alone, or a window's upper end, is therefore no sign that it's stable. In the other limit, if its carbon can also become graphite with no barrier, which may be too easy, the precursor alone first goes on depositing at 350 °C in rev-vdW-DF2. Only bare C atoms and chains become graphite, so any other fragments can jam the face, and delay that by over 100 K.", "rev-vdW-DF2": 323.0, "r²SCAN+rVV10": 323.0, "optB88-vdW": 323.0}, {"member": "HfCp2Cl2", "note": "Perhaps lower in rev-vdW-DF2, r²SCAN+rVV10 and optB88-vdW. On a nitride the model has only some of the states through which a real cycle may run, and the metal has to lose its halogens and organic ligands before it joins the film. That can decide the outcome, so a lack of growth may be false. Any metal from the precursor by itself grows at this compound face's rates, though it would soon cover the face, so such growth may be false. The precursor's carbon has no sink in the model's main runs, so any that stays shuts the face, and limits the growth by assumption. A lack of deposition by the precursor alone, or a window's upper end, is therefore no sign that it's stable. In the other limit, if its carbon can also become graphite with no barrier, which may be too easy, the precursor alone first goes on depositing at 525 °C in rev-vdW-DF2. Only bare C atoms and chains become graphite, so any other fragments can jam the face, and delay that by over 100 K.", "rev-vdW-DF2": 323.0, "r²SCAN+rVV10": 323.0, "optB88-vdW": 323.0, "RPBE": 523.0}, {"member": "HfCpCl3", "note": "Perhaps lower in rev-vdW-DF2, r²SCAN+rVV10 and optB88-vdW. On a nitride the model has only some of the states through which a real cycle may run, and the metal has to lose its halogens and organic ligands before it joins the film. That can decide the outcome, so a lack of growth may be false. Any metal from the precursor by itself grows at this compound face's rates, though it would soon cover the face, so such growth may be false. The precursor's carbon has no sink in the model's main runs, so any that stays shuts the face, and limits the growth by assumption. A lack of deposition by the precursor alone, or a window's upper end, is therefore no sign that it's stable. In the other limit, if its carbon can also become graphite with no barrier, which may be too easy, the precursor alone first goes on depositing at 575 °C in rev-vdW-DF2. Only bare C atoms and chains become graphite, so any other fragments can jam the face, and delay that by over 100 K.", "rev-vdW-DF2": 323.0, "r²SCAN+rVV10": 323.0, "optB88-vdW": 323.0, "RPBE": 573.0}], "agreement": {"margin": 25.0, "all methods but RPBE": {"on_each_member's_sign": {"agree": 6, "disagree": 0}, "on_each_pair's_order": {"agree": 0, "disagree": 0, "too_close_to_tell": 15}}, "all methods": {"on_each_member's_sign": {"agree": 6, "disagree": 0}, "on_each_pair's_order": {"agree": 0, "disagree": 0, "too_close_to_tell": 15}}, "r²SCAN+rVV10 against rev-vdW-DF2": {"on_each_member's_sign": {"agree": 6, "disagree": 0}, "on_each_pair's_order": {"agree": 0, "disagree": 0, "too_close_to_tell": 15}, "mean_difference": -4.17, "mean_absolute_difference_as_percent_of_the_mean_size": 1.3, "mean_absolute_difference_in_changes_between_members_as_percent_of_their_mean_size": null}, "optB88-vdW against rev-vdW-DF2": {"on_each_member's_sign": {"agree": 6, "disagree": 0}, "on_each_pair's_order": {"agree": 0, "disagree": 0, "too_close_to_tell": 15}, "mean_difference": -4.17, "mean_absolute_difference_as_percent_of_the_mean_size": 1.3, "mean_absolute_difference_in_changes_between_members_as_percent_of_their_mean_size": null}, "RPBE against rev-vdW-DF2": {"on_each_member's_sign": {"agree": 2, "disagree": 0}, "on_each_pair's_order": {"agree": 0, "disagree": 0, "too_close_to_tell": 1}, "mean_difference": 225.0, "mean_absolute_difference_as_percent_of_the_mean_size": 69.7, "mean_absolute_difference_in_changes_between_members_as_percent_of_their_mean_size": null}}}, {"quantity": "the lowest temperature at which the precursor by itself goes on depositing if its carbon can also become graphite with no barrier, in K", "methods_and_checks": ["Our own mean-field simulations of thermal ALD on one face of the film, every 25 °C from 50 to 650 °C, with rate constants from plane-wave DFT: rev-vdW-DF2's structures and vibrations, and each functional's single points. Doses are 10 Pa of the precursor for 2 s and 100 Pa of each co-reactant for 10 s. optB88-vdW is close kin to rev-vdW-DF2, and RPBE has no dispersion, which can give a molecule a false barrier to landing. The model has only the film's own surface and buries free carbon only where a quantity says so, so it can miss the decomposition that ends a real window. It assumes that by-products never return, so that an uphill cycle can run, that a dose of Si or B limits itself, and that just one layer of a compound film can react in a cycle, and mixes freely. It also assumes that H and a co-reactant's own species don't crowd the precursor's, though in DFT's layers they do. Many windows rest on that, so a note gives rev-vdW-DF2's value with shared crowding where it differs. Each cycle has its own list of steps, whose choice can change a carbon-bearing precursor's growth hundreds of times, and decide whether there is any. A full layer can jam, since a step's products need their whole size in it, which can give a false lack of growth. Growth can be very sensitive to those sizes: making one residue 7% smaller cut one cycle's a hundredfold, and giving fragments that differ only in H their own sizes, in place of one, moved some onsets by over 200 K, in several functionals alike. Growth counts as the film's where it's near its composition, the precursor doesn't go on depositing with its residues, and no one foreign solid stays favoured, with over one atom a nm² of its foreign elements on the face, through all the doses (in unlimited growth, the precursor's) of the last cycle, or of most of the last ones where they swing. One usually is after some dose, so a real film may be impure. Growth doesn't count as self-limited where a longer dose of the precursor, or of a co-reactant with Al or Zn, was found to raise the deposit steeply, to several layers. All four functionals put every checked deposition from a halide, a carbonyl or RuO4 too far uphill, by about half of its enthalpy's mean size, so a lack of growth, or etching, may be false even where they agree. This model missed our pass mark against published processes (70% of each outcome right, and temperatures within 50 K, better than guessing their median and 75% in order). So did an earlier version, whose cases guided its changes. It ran at its own doses, on flat faces, and is fitted to no case, but wasn't built blind to any. Growth counted, self-limited or not, at any temperature that the paper tried, unless one foreign solid stayed favoured. The figures are rev-vdW-DF2's. Its new cases are too few for a pass. Of 6 processes that grew the metal, it grew it in 3, but all of those are just old cases with one more dose. In 6 that grew an oxide or a nitride, it grew no metal, but nothing else either. For 7 precursors, its temperatures of decomposition were a mean 219 K from the published ones (42% of the absolute temperature; +162 K with its sign), or 120 K (23%; +40 K) if their carbon can become graphite, against 85 K for guessing their median. Many of the published ones are only upper bounds, and one is disputed. On the old cases, which are no test of the changes, it grew the metal in 19 of the 24 that did (RPBE in 4, and rev-vdW-DF2 in 2 if every adsorbate crowds every other), and wrongly in 3 of the 11 that didn't. It was off by 78 K (16%; +58 K) in 18 lowest reported temperatures of growth, against 47 K for guessing, and by 267 K (50%; +255 K) in 8 of decomposition, or 126 K (24%; +37 K) with graphite, against 86 K. Temperatures outside 50 to 650 °C count as those ends, and without graphite 9 of the 15 precursors didn't decompose below 650 °C. Most of the processes that grew the metal burn the ligands of Ru, Rh or Ir, and none confirms the model's growth from a chloride, or of a silicide or an aluminide. The model also missed our pass mark on published processes for Co, Cu, Ni, Pt, W and four nitrides, with no silicide or aluminide among them. They were listed beforehand, but the model was then changed after runs on closely related cycles, and a few weren't calculated. In rev-vdW-DF2 it grew the metal in 13 of 15 that did (7 if every adsorbate crowds every other, and 4 in RPBE), though two of those were only a Cu precursor's own decomposition. The count stayed at 13 until more of nitrogen's steps were added, which made it 14, but that came after these results had been seen, so the gain is no test. It grew the metal in just 2 of 12 more that had been set aside as poorer tests. It grew a conducting nitride in 2 of 10 that did, and only from 450 °C. Of 28 that gave an oxide, another nitride or nothing, it wrongly grew the conductor in 11 (4 with that crowding), and nothing in 14. With O₂ or O₃ as the only co-reactant, all 12 processes of Co, Cu, Ni and W really gave oxides, but it gave the metal in 7. It was off by a mean 122 K (23% of the absolute temperature; +89 K with its sign) in 11 lowest reported temperatures of growth, most of all on the nitrides, against 79 K for guessing their median. In 11 temperatures of decomposition, many only bounds and none on Cu or Ni, it was off by 264 K (51%; +264 K), or 135 K (26%; +84 K) with graphite, against 66 K. Those figures count as 650 °C the 2 that didn't grow below that, and the 7 that didn't decompose (1 with graphite)."], "members": [{"member": "Hf(CH3)2Cp2", "note": "No temperature can be given in RPBE. On a nitride the model has only some of the states through which a real cycle may run, and the metal has to lose its halogens and organic ligands before it joins the film. That can decide the outcome, so a lack of growth may be false. Any metal from the precursor by itself grows at this compound face's rates, though it would soon cover the face, so such growth may be false. The precursor's carbon has no sink in the model's main runs, so any that stays shuts the face, and limits the growth by assumption. A lack of deposition by the precursor alone, or a window's upper end, is therefore no sign that it's stable. In the other limit, if its carbon can also become graphite with no barrier, which may be too easy, the precursor alone first goes on depositing at 550 °C in rev-vdW-DF2. Only bare C atoms and chains become graphite, so any other fragments can jam the face, and delay that by over 100 K.", "rev-vdW-DF2": 823.0, "r²SCAN+rVV10": 873.0, "optB88-vdW": 823.0}, {"member": "Hf(CH3O)(MeCp)2(CH3)", "note": "No temperature can be given in RPBE. With shared crowding, 623 K. On a nitride the model has only some of the states through which a real cycle may run, and the metal has to lose its halogens and organic ligands before it joins the film. That can decide the outcome, so a lack of growth may be false. Any metal from the precursor by itself grows at this compound face's rates, though it would soon cover the face, so such growth may be false. As the precursor lands, a ligand already lets go of much of its hold on the metal, so its binding includes that, and its first barriers aren't those of the whole molecule. Whether a search finds such a form is partly chance, and can make similar precursors' binding differ by over 2 eV. The precursor's carbon has no sink in the model's main runs, so any that stays shuts the face, and limits the growth by assumption. A lack of deposition by the precursor alone, or a window's upper end, is therefore no sign that it's stable. In the other limit, if its carbon can also become graphite with no barrier, which may be too easy, the precursor alone first goes on depositing at 325 °C in rev-vdW-DF2. Only bare C atoms and chains become graphite, so any other fragments can jam the face, and delay that by over 100 K.", "rev-vdW-DF2": 598.0, "r²SCAN+rVV10": 648.0, "optB88-vdW": 598.0}, {"member": "Hf(N(CH3)2)3Cp", "note": "No temperature can be given in RPBE. On a nitride the model has only some of the states through which a real cycle may run, and the metal has to lose its halogens and organic ligands before it joins the film. That can decide the outcome, so a lack of growth may be false. What the precursor deposits by itself may be the film, or a solid that would soon cover the face, though it grows at this face's rates. The precursor's carbon has no sink in the model's main runs, so any that stays shuts the face, and limits the growth by assumption. A lack of deposition by the precursor alone, or a window's upper end, is therefore no sign that it's stable. In the other limit, if its carbon can also become graphite with no barrier, which may be too easy, the precursor alone first goes on depositing at 500 °C in rev-vdW-DF2. Only bare C atoms and chains become graphite, so any other fragments can jam the face, and delay that by over 100 K. Near or below the simulated amounts of NH2*, DFT's layers rebuild the face or react, so their saturation is unsure, and a real face may go on reacting.", "rev-vdW-DF2": 773.0, "r²SCAN+rVV10": 773.0, "optB88-vdW": 748.0}, {"member": "Hf(N(CH3)2)4", "note": "No temperature can be given in RPBE. On a nitride the model has only some of the states through which a real cycle may run, and the metal has to lose its halogens and organic ligands before it joins the film. That can decide the outcome, so a lack of growth may be false. What the precursor deposits by itself may be the film, or a solid that would soon cover the face, though it grows at this face's rates. The precursor's carbon has no sink in the model's main runs, so any that stays shuts the face, and limits the growth by assumption. A lack of deposition by the precursor alone, or a window's upper end, is therefore no sign that it's stable. In the other limit, if its carbon can also become graphite with no barrier, which may be too easy, the precursor alone first goes on depositing at 350 °C in rev-vdW-DF2. Only bare C atoms and chains become graphite, so any other fragments can jam the face, and delay that by over 100 K.", "rev-vdW-DF2": 623.0, "r²SCAN+rVV10": 648.0, "optB88-vdW": 598.0}, {"member": "HfCp2Cl2", "note": "No temperature can be given in RPBE. On a nitride the model has only some of the states through which a real cycle may run, and the metal has to lose its halogens and organic ligands before it joins the film. That can decide the outcome, so a lack of growth may be false. Any metal from the precursor by itself grows at this compound face's rates, though it would soon cover the face, so such growth may be false. The precursor's carbon has no sink in the model's main runs, so any that stays shuts the face, and limits the growth by assumption. A lack of deposition by the precursor alone, or a window's upper end, is therefore no sign that it's stable. In the other limit, if its carbon can also become graphite with no barrier, which may be too easy, the precursor alone first goes on depositing at 525 °C in rev-vdW-DF2. Only bare C atoms and chains become graphite, so any other fragments can jam the face, and delay that by over 100 K.", "rev-vdW-DF2": 798.0, "r²SCAN+rVV10": 798.0, "optB88-vdW": 773.0}, {"member": "HfCpCl3", "note": "On a nitride the model has only some of the states through which a real cycle may run, and the metal has to lose its halogens and organic ligands before it joins the film. That can decide the outcome, so a lack of growth may be false. Any metal from the precursor by itself grows at this compound face's rates, though it would soon cover the face, so such growth may be false. The precursor's carbon has no sink in the model's main runs, so any that stays shuts the face, and limits the growth by assumption. A lack of deposition by the precursor alone, or a window's upper end, is therefore no sign that it's stable. In the other limit, if its carbon can also become graphite with no barrier, which may be too easy, the precursor alone first goes on depositing at 575 °C in rev-vdW-DF2. Only bare C atoms and chains become graphite, so any other fragments can jam the face, and delay that by over 100 K.", "rev-vdW-DF2": 848.0, "r²SCAN+rVV10": 823.0, "optB88-vdW": 798.0, "RPBE": 798.0}], "agreement": {"margin": 25.0, "all methods but RPBE": {"on_each_member's_sign": {"agree": 6, "disagree": 0}, "on_each_pair's_order": {"agree": 10, "disagree": 0, "too_close_to_tell": 5}}, "all methods": {"on_each_member's_sign": {"agree": 6, "disagree": 0}, "on_each_pair's_order": {"agree": 10, "disagree": 0, "too_close_to_tell": 5}}, "r²SCAN+rVV10 against rev-vdW-DF2": {"on_each_member's_sign": {"agree": 6, "disagree": 0}, "on_each_pair's_order": {"agree": 10, "disagree": 0, "too_close_to_tell": 5}, "mean_difference": 16.7, "mean_absolute_difference_as_percent_of_the_mean_size": 3.4, "mean_absolute_difference_in_changes_between_members_as_percent_of_their_mean_size": 29.3}, "optB88-vdW against rev-vdW-DF2": {"on_each_member's_sign": {"agree": 6, "disagree": 0}, "on_each_pair's_order": {"agree": 10, "disagree": 0, "too_close_to_tell": 5}, "mean_difference": -20.8, "mean_absolute_difference_as_percent_of_the_mean_size": 2.8, "mean_absolute_difference_in_changes_between_members_as_percent_of_their_mean_size": 17.3}}}, {"quantity": "the width of the film's window of self-limited growth up to 400 °C, in K (25 for each temperature in it)", "methods_and_checks": ["Our own mean-field simulations of thermal ALD on one face of the film, every 25 °C from 50 to 650 °C, with rate constants from plane-wave DFT: rev-vdW-DF2's structures and vibrations, and each functional's single points. Doses are 10 Pa of the precursor for 2 s and 100 Pa of each co-reactant for 10 s. optB88-vdW is close kin to rev-vdW-DF2, and RPBE has no dispersion, which can give a molecule a false barrier to landing. The model has only the film's own surface and buries free carbon only where a quantity says so, so it can miss the decomposition that ends a real window. It assumes that by-products never return, so that an uphill cycle can run, that a dose of Si or B limits itself, and that just one layer of a compound film can react in a cycle, and mixes freely. It also assumes that H and a co-reactant's own species don't crowd the precursor's, though in DFT's layers they do. Many windows rest on that, so a note gives rev-vdW-DF2's value with shared crowding where it differs. Each cycle has its own list of steps, whose choice can change a carbon-bearing precursor's growth hundreds of times, and decide whether there is any. A full layer can jam, since a step's products need their whole size in it, which can give a false lack of growth. Growth can be very sensitive to those sizes: making one residue 7% smaller cut one cycle's a hundredfold, and giving fragments that differ only in H their own sizes, in place of one, moved some onsets by over 200 K, in several functionals alike. Growth counts as the film's where it's near its composition, the precursor doesn't go on depositing with its residues, and no one foreign solid stays favoured, with over one atom a nm² of its foreign elements on the face, through all the doses (in unlimited growth, the precursor's) of the last cycle, or of most of the last ones where they swing. One usually is after some dose, so a real film may be impure. Growth doesn't count as self-limited where a longer dose of the precursor, or of a co-reactant with Al or Zn, was found to raise the deposit steeply, to several layers. All four functionals put every checked deposition from a halide, a carbonyl or RuO4 too far uphill, by about half of its enthalpy's mean size, so a lack of growth, or etching, may be false even where they agree. This model missed our pass mark against published processes (70% of each outcome right, and temperatures within 50 K, better than guessing their median and 75% in order). So did an earlier version, whose cases guided its changes. It ran at its own doses, on flat faces, and is fitted to no case, but wasn't built blind to any. Growth counted, self-limited or not, at any temperature that the paper tried, unless one foreign solid stayed favoured. The figures are rev-vdW-DF2's. Its new cases are too few for a pass. Of 6 processes that grew the metal, it grew it in 3, but all of those are just old cases with one more dose. In 6 that grew an oxide or a nitride, it grew no metal, but nothing else either. For 7 precursors, its temperatures of decomposition were a mean 219 K from the published ones (42% of the absolute temperature; +162 K with its sign), or 120 K (23%; +40 K) if their carbon can become graphite, against 85 K for guessing their median. Many of the published ones are only upper bounds, and one is disputed. On the old cases, which are no test of the changes, it grew the metal in 19 of the 24 that did (RPBE in 4, and rev-vdW-DF2 in 2 if every adsorbate crowds every other), and wrongly in 3 of the 11 that didn't. It was off by 78 K (16%; +58 K) in 18 lowest reported temperatures of growth, against 47 K for guessing, and by 267 K (50%; +255 K) in 8 of decomposition, or 126 K (24%; +37 K) with graphite, against 86 K. Temperatures outside 50 to 650 °C count as those ends, and without graphite 9 of the 15 precursors didn't decompose below 650 °C. Most of the processes that grew the metal burn the ligands of Ru, Rh or Ir, and none confirms the model's growth from a chloride, or of a silicide or an aluminide. The model also missed our pass mark on published processes for Co, Cu, Ni, Pt, W and four nitrides, with no silicide or aluminide among them. They were listed beforehand, but the model was then changed after runs on closely related cycles, and a few weren't calculated. In rev-vdW-DF2 it grew the metal in 13 of 15 that did (7 if every adsorbate crowds every other, and 4 in RPBE), though two of those were only a Cu precursor's own decomposition. The count stayed at 13 until more of nitrogen's steps were added, which made it 14, but that came after these results had been seen, so the gain is no test. It grew the metal in just 2 of 12 more that had been set aside as poorer tests. It grew a conducting nitride in 2 of 10 that did, and only from 450 °C. Of 28 that gave an oxide, another nitride or nothing, it wrongly grew the conductor in 11 (4 with that crowding), and nothing in 14. With O₂ or O₃ as the only co-reactant, all 12 processes of Co, Cu, Ni and W really gave oxides, but it gave the metal in 7. It was off by a mean 122 K (23% of the absolute temperature; +89 K with its sign) in 11 lowest reported temperatures of growth, most of all on the nitrides, against 79 K for guessing their median. In 11 temperatures of decomposition, many only bounds and none on Cu or Ni, it was off by 264 K (51%; +264 K), or 135 K (26%; +84 K) with graphite, against 66 K. Those figures count as 650 °C the 2 that didn't grow below that, and the 7 that didn't decompose (1 with graphite)."], "members": [{"member": "Hf(CH3)2Cp2", "note": "On a nitride the model has only some of the states through which a real cycle may run, and the metal has to lose its halogens and organic ligands before it joins the film. That can decide the outcome, so a lack of growth may be false. Any metal from the precursor by itself grows at this compound face's rates, though it would soon cover the face, so such growth may be false. The precursor's carbon has no sink in the model's main runs, so any that stays shuts the face, and limits the growth by assumption. A lack of deposition by the precursor alone, or a window's upper end, is therefore no sign that it's stable. In the other limit, if its carbon can also become graphite with no barrier, which may be too easy, the precursor alone first goes on depositing at 550 °C in rev-vdW-DF2. Only bare C atoms and chains become graphite, so any other fragments can jam the face, and delay that by over 100 K.", "rev-vdW-DF2": 0.0, "r²SCAN+rVV10": 0.0, "optB88-vdW": 0.0, "RPBE": 0.0}, {"member": "Hf(CH3O)(MeCp)2(CH3)", "note": "On a nitride the model has only some of the states through which a real cycle may run, and the metal has to lose its halogens and organic ligands before it joins the film. That can decide the outcome, so a lack of growth may be false. In rev-vdW-DF2 a deposit of another composition grows at 325 to 650 °C, which doesn't count as the film. At 325 °C the solids gain 1.3 N for each Hf. Any metal from the precursor by itself grows at this compound face's rates, though it would soon cover the face, so such growth may be false. As the precursor lands, a ligand already lets go of much of its hold on the metal, so its binding includes that, and its first barriers aren't those of the whole molecule. Whether a search finds such a form is partly chance, and can make similar precursors' binding differ by over 2 eV. The precursor's carbon has no sink in the model's main runs, so any that stays shuts the face, and limits the growth by assumption. A lack of deposition by the precursor alone, or a window's upper end, is therefore no sign that it's stable. In the other limit, if its carbon can also become graphite with no barrier, which may be too easy, the precursor alone first goes on depositing at 325 °C in rev-vdW-DF2. Only bare C atoms and chains become graphite, so any other fragments can jam the face, and delay that by over 100 K.", "rev-vdW-DF2": 0.0, "r²SCAN+rVV10": 0.0, "optB88-vdW": 0.0, "RPBE": 0.0}, {"member": "Hf(N(CH3)2)3Cp", "note": "On a nitride the model has only some of the states through which a real cycle may run, and the metal has to lose its halogens and organic ligands before it joins the film. That can decide the outcome, so a lack of growth may be false. In rev-vdW-DF2 a deposit of another composition grows at 450 to 500 °C, which doesn't count as the film. At 450 °C the solids gain 1.3 N for each Hf. What the precursor deposits by itself may be the film, or a solid that would soon cover the face, though it grows at this face's rates. The precursor's carbon has no sink in the model's main runs, so any that stays shuts the face, and limits the growth by assumption. A lack of deposition by the precursor alone, or a window's upper end, is therefore no sign that it's stable. In the other limit, if its carbon can also become graphite with no barrier, which may be too easy, the precursor alone first goes on depositing at 500 °C in rev-vdW-DF2. Only bare C atoms and chains become graphite, so any other fragments can jam the face, and delay that by over 100 K. Near or below the simulated amounts of NH2*, DFT's layers rebuild the face or react, so their saturation is unsure, and a real face may go on reacting.", "rev-vdW-DF2": 0.0, "r²SCAN+rVV10": 0.0, "optB88-vdW": 0.0, "RPBE": 0.0}, {"member": "Hf(N(CH3)2)4", "note": "On a nitride the model has only some of the states through which a real cycle may run, and the metal has to lose its halogens and organic ligands before it joins the film. That can decide the outcome, so a lack of growth may be false. In rev-vdW-DF2 a deposit of another composition grows at 225 to 650 °C, which doesn't count as the film. At 225 °C the solids gain 1.3 N for each Hf. What the precursor deposits by itself may be the film, or a solid that would soon cover the face, though it grows at this face's rates. The precursor's carbon has no sink in the model's main runs, so any that stays shuts the face, and limits the growth by assumption. A lack of deposition by the precursor alone, or a window's upper end, is therefore no sign that it's stable. In the other limit, if its carbon can also become graphite with no barrier, which may be too easy, the precursor alone first goes on depositing at 350 °C in rev-vdW-DF2. Only bare C atoms and chains become graphite, so any other fragments can jam the face, and delay that by over 100 K.", "rev-vdW-DF2": 0.0, "r²SCAN+rVV10": 0.0, "optB88-vdW": 0.0, "RPBE": 0.0}, {"member": "HfBr4", "note": "On a nitride the model has only some of the states through which a real cycle may run, and the metal has to lose its halogens and organic ligands before it joins the film. That can decide the outcome, so a lack of growth may be false. In rev-vdW-DF2 a deposit of another composition grows at 450 to 475 °C, which doesn't count as the film. At 450 °C the solids gain 1.3 N for each Hf. ", "rev-vdW-DF2": 0.0, "r²SCAN+rVV10": 0.0, "optB88-vdW": 0.0, "RPBE": 0.0}, {"member": "HfCl4", "note": "On a nitride the model has only some of the states through which a real cycle may run, and the metal has to lose its halogens and organic ligands before it joins the film. That can decide the outcome, so a lack of growth may be false. In rev-vdW-DF2 a deposit of another composition grows at 475 to 500 °C, which doesn't count as the film. At 475 °C the solids gain 1.2 N for each Hf.", "rev-vdW-DF2": 0.0, "r²SCAN+rVV10": 0.0, "optB88-vdW": 0.0, "RPBE": 0.0}, {"member": "HfCp2Cl2", "note": "On a nitride the model has only some of the states through which a real cycle may run, and the metal has to lose its halogens and organic ligands before it joins the film. That can decide the outcome, so a lack of growth may be false. In rev-vdW-DF2 a deposit of another composition grows at 450 to 500 °C, which doesn't count as the film. At 450 °C the solids gain 1.3 N for each Hf. Any metal from the precursor by itself grows at this compound face's rates, though it would soon cover the face, so such growth may be false. The precursor's carbon has no sink in the model's main runs, so any that stays shuts the face, and limits the growth by assumption. A lack of deposition by the precursor alone, or a window's upper end, is therefore no sign that it's stable. In the other limit, if its carbon can also become graphite with no barrier, which may be too easy, the precursor alone first goes on depositing at 525 °C in rev-vdW-DF2. Only bare C atoms and chains become graphite, so any other fragments can jam the face, and delay that by over 100 K.", "rev-vdW-DF2": 0.0, "r²SCAN+rVV10": 0.0, "optB88-vdW": 0.0, "RPBE": 0.0}, {"member": "HfCpCl3", "note": "On a nitride the model has only some of the states through which a real cycle may run, and the metal has to lose its halogens and organic ligands before it joins the film. That can decide the outcome, so a lack of growth may be false. In rev-vdW-DF2 a deposit of another composition grows at 475 to 500 °C, which doesn't count as the film. At 475 °C the solids gain 1.2 N for each Hf. Any metal from the precursor by itself grows at this compound face's rates, though it would soon cover the face, so such growth may be false. The precursor's carbon has no sink in the model's main runs, so any that stays shuts the face, and limits the growth by assumption. A lack of deposition by the precursor alone, or a window's upper end, is therefore no sign that it's stable. In the other limit, if its carbon can also become graphite with no barrier, which may be too easy, the precursor alone first goes on depositing at 575 °C in rev-vdW-DF2. Only bare C atoms and chains become graphite, so any other fragments can jam the face, and delay that by over 100 K.", "rev-vdW-DF2": 0.0, "r²SCAN+rVV10": 0.0, "optB88-vdW": 0.0, "RPBE": 0.0}, {"member": "HfF4", "note": "On a nitride the model has only some of the states through which a real cycle may run, and the metal has to lose its halogens and organic ligands before it joins the film. That can decide the outcome, so a lack of growth may be false. In rev-vdW-DF2 HfF4's dose is over 10,000 times its vapour pressure at 50 to 225 °C, so it would probably just condense there. The model doesn't let it, so any growth there may be false.", "rev-vdW-DF2": 0.0, "r²SCAN+rVV10": 0.0, "optB88-vdW": 0.0, "RPBE": 0.0}, {"member": "HfI4", "note": "On a nitride the model has only some of the states through which a real cycle may run, and the metal has to lose its halogens and organic ligands before it joins the film. That can decide the outcome, so a lack of growth may be false.", "rev-vdW-DF2": 0.0, "r²SCAN+rVV10": 0.0, "optB88-vdW": 0.0, "RPBE": 0.0}], "agreement": {"margin": 25.0, "all methods but RPBE": {"on_each_member's_sign": {"agree": 0, "disagree": 0, "too_close_to_tell": 10}, "on_each_pair's_order": {"agree": 0, "disagree": 0, "too_close_to_tell": 45}}, "all methods": {"on_each_member's_sign": {"agree": 0, "disagree": 0, "too_close_to_tell": 10}, "on_each_pair's_order": {"agree": 0, "disagree": 0, "too_close_to_tell": 45}}, "r²SCAN+rVV10 against rev-vdW-DF2": {"on_each_member's_sign": {"agree": 0, "disagree": 0, "too_close_to_tell": 10}, "on_each_pair's_order": {"agree": 0, "disagree": 0, "too_close_to_tell": 45}, "mean_difference": 0.0, "mean_absolute_difference_as_percent_of_the_mean_size": null, "mean_absolute_difference_in_changes_between_members_as_percent_of_their_mean_size": null}, "optB88-vdW against rev-vdW-DF2": {"on_each_member's_sign": {"agree": 0, "disagree": 0, "too_close_to_tell": 10}, "on_each_pair's_order": {"agree": 0, "disagree": 0, "too_close_to_tell": 45}, "mean_difference": 0.0, "mean_absolute_difference_as_percent_of_the_mean_size": null, "mean_absolute_difference_in_changes_between_members_as_percent_of_their_mean_size": null}, "RPBE against rev-vdW-DF2": {"on_each_member's_sign": {"agree": 0, "disagree": 0, "too_close_to_tell": 10}, "on_each_pair's_order": {"agree": 0, "disagree": 0, "too_close_to_tell": 45}, "mean_difference": 0.0, "mean_absolute_difference_as_percent_of_the_mean_size": null, "mean_absolute_difference_in_changes_between_members_as_percent_of_their_mean_size": null}}}]}